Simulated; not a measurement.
{"material": "P2₁/c Ba₃P₁₄(010) on Pbam Ca₂SnO₄(101)", "family": "junctions of semiconductors and insulators", "design": {"substrate": "Ca2SnO4", "film": "Ba3P14", "fit": 1}, "method": "One abrupt interface between two stoichiometric slabs in vacuum, at 0 K, with the film strained to the substrate. Indices are on the axes of each space group's standard setting. Each crystal was relaxed beforehand in r²SCAN+rVV10 in VASP. The learned potential PET-MAD ranked its faces and endings, and with D3 chose the arrangement, and but for magnetic metals and some other magnets set the film's thinning and inner displacements and each slab's far face, which DFT holds as they are. r²SCAN+rVV10 in our DFT code (PAW, 480 eV, dipole correction) relaxed up to 6 Å on each side of the interface, and the same atoms of each slab alone, for up to three pairs of endings. The values are those of the pair with the highest work of separation less the cost of its two cuts, which is the potential's less what the bare slabs gain in DFT. Band edges are those of the unstrained bulk crystals in HSE06, plus any spin–orbit shift from r²SCAN in VASP, lined up by the atoms' potentials in each slab's middle, and followed to the interface along any field there.", "check_against_measurements": {"summary": "The valence offsets were compared with published measurements on 103 pairs, whatever face was measured, and the conduction offsets on 40, many of them derived from measured gaps. They were 0.91 and 0.93 eV off (root mean square). Half of the valence offsets were within 0.38 eV, but 19 missed by over 1 eV, and the worst by 3.9 eV. Sorted afterwards, those with a face that is said to be made neutral by a partly filled plane, or with a warning of a field, did no better than predicting no change, and those with a gap of over 6 eV were about 1.2 eV off. The work and the dipole are unchecked. About a fifth of the library was added after this comparison: most of its magnets, ordered alloys and semimetals, every crystal of over 24 atoms, and those with Pr, Nd or a noble gas.", "properties": {"valence offset": {"bar": "missed, with a mean error in a change of 0.92 eV, against a bar of 0.35 and 1.76 for predicting no change", "least_change_taken_as_resolved": "0.95 eV"}, "conduction offset": {"bar": "missed, with a mean error in a change of 0.70 eV, against a bar of 0.35 and 1.42 for predicting no change", "least_change_taken_as_resolved": "0.95 eV"}}}, "warnings": ["Only those faces of Ba₃P₁₄ that have small cells were tried, so it may have one of lower energy.", "Nothing tests how far the two crystals would react in time, or whether this interface could be grown. Other faces, endings or oxygen contents can give very different values."], "caution": "Some of these results are doubtful; see the notes after them.", "substrate": {"formula": "Ca2SnO4", "space_group": "Pbam", "lattice_lengths_A": [5.748, 9.68, 3.268], "face": "(101)", "cells_in_the_ending": 1, "outer_planes_before_relaxing": "O, CaO at 0.5 Å, CaSn at 0.9 Å, O₂ at 1.3 Å (the cut goes through a plane of O₃, and leaves it partly filled, with O)", "on_the_relaxed_bare_face": "each element's outermost atom lies at a depth of 0.0 Å for O, 0.2 Å for Ca and 0.6 Å for Sn", "hse06_gap_eV": 4.47, "r2scan_rvv10_gap_without_spin_orbit_coupling_eV": 3.46, "spin_orbit_coupling_included": true, "bare_ionisation_energy_eV": 6.29, "bare_electron_affinity_eV": 1.82}, "film": {"formula": "Ba3P14", "space_group": "P2_1/c", "lattice_lengths_A": [6.536, 12.994, 11.892], "face": "(010)", "cells_in_the_ending": 1, "outer_planes_before_relaxing": "P, P at 0.8 Å, P at 1.2 Å, BaP at 1.6 Å (the cut goes through a plane of P₂, and leaves it partly filled, with P)", "on_the_relaxed_bare_face": "each element's outermost atom lies at a depth of 0.0 Å for P and 1.9 Å for Ba", "note": "The lattice lengths are the unstrained crystal's, and the bare levels the strained film's.", "hse06_gap_eV": 2.43, "r2scan_rvv10_gap_without_spin_orbit_coupling_eV": 1.98, "spin_orbit_coupling_included": true, "bare_ionisation_energy_eV": 5.94, "bare_electron_affinity_eV": 3.51}, "fit": "1 cell of Ba₃P₁₄(010) on 1 of Ca₂SnO₄(101), with [100] along [10-1], in 64.0 Å² and 142 atoms; the film is strained by +1.2% and −3.1% in the plane and +0.9% along its normal", "values": {"valence_offset_eV": 1.73, "conduction_offset_eV": -0.31, "work_of_separation_J_per_m2": 0.95, "shortest_distance_across_A": 2.47, "interface_dipole_eV": 1.39, "alignment": "straddling (type I), with the lower conduction edge in Ba₃P₁₄ and the higher valence edge in Ba₃P₁₄"}, "standard_errors": {}, "definitions": {"valence_offset_eV": "The film's valence edge less the substrate's.", "conduction_offset_eV": "The film's conduction edge less the substrate's.", "work_of_separation_J_per_m2": "The energy to part the interface into two relaxed slabs, with the film still strained.", "shortest_distance_across_A": "The shortest distance between an atom of the substrate and one of the film.", "interface_dipole_eV": "How far joining raises the film's levels against the substrate's, from where a common vacuum level puts them."}, "search": ["the learned potential PET-MAD, with D3's dispersion, relaxed 32 placings, and has a work of separation of 0.98 J/m² for this one", "Ca₂SnO₄ ends, before relaxing and in one cell of its face, in O, CaO at 0.5 Å, CaSn at 0.9 Å, O₂ at 1.3 Å (the cut goes through a plane of O₃, and leaves it partly filled, with O)", "Ba₃P₁₄ ends, before relaxing and in one cell of its face, in P, P at 0.8 Å, P at 1.2 Å, BaP at 1.6 Å (the cut goes through a plane of P₂, and leaves it partly filled, with P)"], "other_endings": [], "bonding": "shortest distance across 2.47 Å (Ba–O, the film's atom first); contacts within 1.17 times their covalent radii and 0.7 Å of both atoms' shortest: Ba–O 3.1 per nm² at 2.47–2.73 Å, P–Ca 3.1 per nm² at 2.84–3.05 Å", "structure": {"cell_A": [[6.612, 0.0, 0.0], [0.0, 9.68, 0.0], [0.0, 0.0, 53.76]], "symbols": "O O Ca Sn Ca O O O O Ca Sn Ca O O O O Ca Sn Ca O O O O Ca Sn Ca O O O O Ca Sn Ca O O O O Ca Sn Ca O O O O Ca Sn Ca O O O O Ca Sn Ca O O O O Ca Sn Ca O O O O Ca Sn Ca O O O O Ca Sn Ca O O O O Ca Sn Ca O O O O Ca Sn Ca O O P P P Ba P P P P Ba P P P P Ba P P P P P P Ba P P P P Ba P P P P Ba P P P P P P Ba P P P P Ba P P P P Ba P P P", "substrate_atoms": 91, "positions_from_the_learned_potential_A": [[1.82, 4.42, 7.39], [5.6, 3.1, 7.39], [2.65, 6.39, 7.61], [6.51, 4.74, 7.95], [3.4, 2.91, 7.84], [0.43, 6.71, 8.05], [4.24, 0.36, 8.56], [4.54, 5.5, 8.54], [1.66, 1.76, 8.83], [5.3, 7.93, 8.95], [2.44, 0.05, 9.41], [6.0, 1.69, 9.19], [2.93, 7.76, 9.46], [0.11, 4.41, 9.98], [0.43, 9.14, 9.98], [4.08, 3.01, 10.15], [1.09, 6.63, 10.42], [4.74, 4.87, 10.58], [1.83, 3.11, 10.78], [5.44, 6.75, 10.99], [2.65, 0.42, 11.41], [2.83, 5.35, 11.38], [0.0, 1.85, 11.59], [3.62, 7.9, 11.84], [0.64, 9.67, 12.04], [4.36, 1.8, 12.18], [1.34, 7.8, 12.42], [5.1, 4.36, 12.65], [5.33, 9.21, 12.78], [2.47, 2.97, 13.04], [6.11, 6.6, 13.23], [3.15, 4.84, 13.43], [0.2, 3.08, 13.63], [3.84, 6.71, 13.82], [0.98, 0.48, 14.07], [1.21, 5.32, 14.2], [4.97, 1.87, 14.46], [2.0, 7.92, 14.65], [5.65, 0.0, 14.85], [2.7, 1.76, 15.05], [6.34, 7.81, 15.24], [3.48, 4.36, 15.49], [3.71, 9.21, 15.62], [0.86, 2.97, 15.88], [4.5, 6.6, 16.07], [1.54, 4.84, 16.27], [5.2, 3.08, 16.47], [2.22, 6.71, 16.66], [5.98, 0.48, 16.91], [6.21, 5.32, 17.05], [3.35, 1.87, 17.3], [0.38, 7.92, 17.49], [4.04, 0.0, 17.69], [1.08, 1.76, 17.89], [4.72, 7.81, 18.08], [1.87, 4.36, 18.34], [2.1, 9.21, 18.47], [5.85, 2.97, 18.72], [2.88, 6.6, 18.91], [6.54, 4.84, 19.11], [3.58, 3.08, 19.31], [0.61, 6.71, 19.5], [4.36, 0.48, 19.76], [4.6, 5.31, 19.9], [1.73, 1.88, 20.12], [5.34, 7.9, 20.36], [2.44, 0.01, 20.49], [6.07, 1.78, 20.72], [3.08, 7.82, 20.95], [0.26, 4.35, 21.17], [0.46, 9.23, 21.15], [4.25, 2.96, 21.57], [1.27, 6.57, 21.75], [4.94, 4.82, 21.96], [1.96, 3.07, 22.11], [5.63, 6.67, 22.38], [2.66, 0.51, 22.54], [3.01, 5.37, 22.7], [0.13, 1.89, 23.12], [3.69, 7.97, 23.3], [0.68, 9.62, 23.16], [4.39, 1.69, 23.59], [1.44, 7.89, 23.82], [5.24, 4.3, 24.03], [5.47, 9.2, 23.85], [2.55, 3.05, 24.28], [6.27, 6.67, 24.6], [3.27, 4.85, 24.72], [0.45, 3.27, 25.05], [4.08, 6.61, 25.29], [1.39, 5.36, 25.53], [5.64, 7.33, 46.37], [0.54, 6.01, 45.47], [5.96, 4.19, 45.12], [6.35, 0.05, 44.43], [4.12, 7.15, 44.88], [4.35, 5.09, 44.03], [0.71, 6.91, 43.45], [5.23, 6.81, 42.87], [1.32, 3.96, 42.6], [3.91, 0.86, 42.54], [1.89, 0.82, 41.83], [5.0, 2.56, 41.57], [5.22, 0.44, 40.75], [2.73, 7.45, 40.65], [3.55, 3.53, 40.29], [2.3, 1.77, 39.86], [0.5, 5.23, 39.71], [3.81, 0.38, 39.09], [5.6, 6.61, 38.93], [0.24, 8.38, 38.51], [6.02, 2.63, 38.12], [1.91, 5.29, 38.08], [1.66, 7.39, 37.22], [5.23, 5.65, 36.98], [0.64, 5.66, 36.25], [4.62, 8.72, 36.12], [2.0, 2.11, 36.0], [4.03, 2.12, 35.26], [0.97, 0.39, 35.01], [0.72, 2.49, 34.18], [3.24, 5.15, 34.13], [2.39, 9.09, 33.73], [3.64, 1.17, 33.31], [5.44, 7.39, 33.15], [2.14, 2.56, 32.54], [0.34, 6.01, 32.38], [5.67, 4.25, 32.0], [6.6, 0.28, 31.6], [4.0, 7.35, 31.52], [4.22, 5.22, 30.73], [0.66, 6.93, 30.37], [5.23, 6.92, 29.68], [1.35, 3.83, 29.71], [4.32, 0.86, 29.29], [2.2, 0.82, 28.95], [5.21, 2.6, 28.16], [5.27, 0.48, 27.29], [2.54, 7.27, 27.11], [3.51, 3.59, 27.29], [2.23, 1.79, 26.99], [3.57, 0.43, 25.99]], "relaxed_positions_A": [[1.82, 4.42, 7.39], [5.6, 3.1, 7.39], [2.65, 6.39, 7.61], [6.51, 4.74, 7.95], [3.4, 2.91, 7.84], [0.43, 6.71, 8.05], [4.24, 0.36, 8.56], [4.54, 5.5, 8.54], [1.66, 1.76, 8.83], [5.3, 7.93, 8.95], [2.44, 0.05, 9.41], [6.0, 1.69, 9.19], [2.93, 7.76, 9.46], [0.11, 4.41, 9.98], [0.43, 9.14, 9.98], [4.08, 3.01, 10.15], [1.09, 6.63, 10.42], [4.74, 4.87, 10.58], [1.83, 3.11, 10.78], [5.44, 6.75, 10.99], [2.65, 0.42, 11.41], [2.83, 5.35, 11.38], [0.0, 1.85, 11.59], [3.62, 7.9, 11.84], [0.64, 9.67, 12.04], [4.36, 1.8, 12.18], [1.34, 7.8, 12.42], [5.1, 4.36, 12.65], [5.33, 9.21, 12.78], [2.47, 2.97, 13.04], [6.11, 6.6, 13.23], [3.15, 4.84, 13.43], [0.2, 3.08, 13.63], [3.84, 6.71, 13.82], [0.98, 0.48, 14.07], [1.21, 5.32, 14.2], [4.97, 1.87, 14.46], [2.0, 7.92, 14.65], [5.65, 0.0, 14.85], [2.7, 1.76, 15.05], [6.34, 7.81, 15.24], [3.48, 4.36, 15.49], [3.71, 9.21, 15.62], [0.86, 2.97, 15.88], [4.5, 6.6, 16.07], [1.54, 4.84, 16.27], [5.2, 3.08, 16.47], [2.22, 6.71, 16.66], [5.98, 0.48, 16.91], [6.21, 5.32, 17.05], [3.35, 1.87, 17.3], [0.38, 7.92, 17.49], [4.04, 0.0, 17.69], [1.08, 1.76, 17.89], [4.72, 7.81, 18.08], [1.87, 4.36, 18.34], [2.1, 9.21, 18.47], [5.85, 2.97, 18.72], [2.88, 6.6, 18.91], [6.54, 4.84, 19.11], [3.58, 3.08, 19.31], [0.61, 6.71, 19.5], [4.36, 0.48, 19.76], [4.6, 5.32, 19.89], [1.73, 1.87, 20.11], [5.34, 7.89, 20.36], [2.44, 0.0, 20.49], [6.06, 1.78, 20.72], [3.09, 7.82, 20.94], [0.26, 4.35, 21.17], [0.46, 9.23, 21.16], [4.24, 2.96, 21.56], [1.27, 6.59, 21.75], [4.94, 4.82, 21.96], [1.95, 3.06, 22.11], [5.63, 6.67, 22.38], [2.65, 0.51, 22.54], [3.01, 5.38, 22.69], [0.13, 1.89, 23.12], [3.69, 7.96, 23.3], [0.68, 9.62, 23.16], [4.39, 1.7, 23.58], [1.44, 7.9, 23.82], [5.23, 4.3, 24.03], [5.47, 9.21, 23.83], [2.55, 3.05, 24.26], [6.26, 6.68, 24.61], [3.27, 4.85, 24.7], [0.44, 3.27, 25.04], [4.07, 6.61, 25.28], [1.38, 5.36, 25.51], [5.64, 7.32, 46.39], [0.54, 6.0, 45.49], [5.96, 4.19, 45.14], [6.35, 0.04, 44.45], [4.12, 7.15, 44.9], [4.35, 5.09, 44.05], [0.71, 6.91, 43.46], [5.24, 6.8, 42.89], [1.32, 3.95, 42.61], [3.91, 0.85, 42.56], [1.89, 0.82, 41.85], [5.0, 2.55, 41.58], [5.22, 0.43, 40.77], [2.73, 7.44, 40.67], [3.56, 3.53, 40.3], [2.3, 1.76, 39.88], [0.5, 5.22, 39.72], [3.81, 0.37, 39.11], [5.6, 6.61, 38.95], [0.24, 8.37, 38.52], [6.02, 2.62, 38.13], [1.91, 5.29, 38.09], [1.67, 7.39, 37.24], [5.23, 5.64, 37.0], [0.64, 5.66, 36.27], [4.62, 8.72, 36.13], [2.01, 2.1, 36.02], [4.03, 2.11, 35.28], [0.97, 0.38, 35.03], [0.73, 2.49, 34.2], [3.24, 5.14, 34.15], [2.39, 9.08, 33.74], [3.64, 1.17, 33.33], [5.44, 7.39, 33.16], [2.14, 2.55, 32.56], [0.34, 6.01, 32.4], [5.66, 4.25, 32.01], [6.6, 0.27, 31.61], [4.01, 7.35, 31.53], [4.24, 5.21, 30.72], [0.68, 6.93, 30.39], [5.25, 6.91, 29.69], [1.34, 3.84, 29.73], [4.33, 0.87, 29.32], [2.21, 0.81, 28.97], [5.2, 2.6, 28.17], [5.28, 0.52, 27.29], [2.53, 7.25, 27.11], [3.49, 3.59, 27.3], [2.24, 1.78, 27.01], [3.57, 0.43, 25.99]], "largest_force_eV_per_A": 0.037}, "notes_on_the_results": {"warnings": ["Ca₂SnO₄'s bare levels, and so the dipole, are those of its partly filled plane, and may be far from a real surface's. So may the line-up, where the crystals hardly bond.", "Ba₃P₁₄'s bare levels, and so the dipole, are those of its partly filled plane, and may be far from a real surface's. So may the line-up, where the crystals hardly bond."]}, "run_times": ["structure search with the learned potential PET-MAD and D3 (142 atoms): 600 s on 16 vCPUs (AMD EPYC).", "r²SCAN+rVV10 potentials and edges of a bulk crystal in our DFT code, 2 runs (14 to 34 atoms): 13 to 17 s each on 16 vCPUs (AMD EPYC, Intel Xeon).", "HSE06 band edges of a bulk crystal in our DFT code (14 atoms): 13 s on 16 vCPUs (AMD EPYC).", "HSE06 band edges of a bulk crystal in our DFT code (34 atoms): 10 s on 60 vCPUs (AMD EPYC).", "r²SCAN+rVV10 relaxation of a slab in our DFT code, 3 runs (51 to 142 atoms): 53 to 243 s each on 16 vCPUs (AMD EPYC).", "r²SCAN+rVV10 single point of a slab in our DFT code, 3 runs (51 to 142 atoms): 59 to 196 s each on 16 vCPUs (AMD EPYC, Intel Xeon)."]}